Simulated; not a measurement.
{"series": "Selective deposition: each precursor on a layer of aniline on bare Ir(111)", "what_changes": "the precursor", "about": "These values are gathered from the members' own records, and the series may have further members that aren't given here. A pair of members is compared in the methods that have both. The methods disagree on it if two put it in opposite orders, each by more than any stated margin, and it's otherwise too close to tell if one is within that margin. Signs are counted likewise. A percentage is null where the mean size is within the margin. Agreement between methods doesn't show that they're right.", "quantities": [{"quantity": "the whole precursor's adsorption energy on the full layer, in eV", "methods_and_checks": ["Plane-wave PAW DFT on slabs in the DFT code. Learned potentials proposed the structures, r²SCAN+rVV10 converged them, and any other method is a single point on those. Energies have no zero-point terms. Each member has the fastest of its searched reactions, by transition-state theory at 250 °C and 10 Pa, so the sort can change along the series. A product can fall back until its by-product leaves, or until a further step uses it up, which is assumed to take a second. An H atom that splits off an arriving molecule on a metal is assumed not to return. The layer is one packing in a small periodic cell, on an ideal slab, and a missing molecule repeats in every cell. A real layer has a range of gaps, and boundaries and dirt, and can spread aside to make room. A co-reactant can also change it, as by hydrolysing a silane's remaining ligands. So these numbers don't say whether a real film grows. No barrier in a layer has been checked against a measurement. Forty cases on layers were searched again, from another seed and with twice the effort. In r²SCAN+rVV10, 76 bound states moved by 0.06 eV on average (5% of the binding), and three were lower by 0.2 to 0.9 eV. 126 reactions' tops moved by 0.15 eV (13% of their mean distance from the gas's level): 12 were lower by 0.2 to 1.3 eV, and 14 higher by 0.2 to 1.0. So the fastest rate at 250 °C moved over a hundredfold on 17 of 75 faces. Both searches share their potentials and their rules for sites, and can miss the same path. These are calculated steps on ideal slabs, and no forecast of whether or where a film grows, even where the methods agree. A rule that we built on such steps called 22 of 50 published cases of selective deposition rightly (44%), where always saying “no selectivity” gets 25."], "members": [{"member": "HfCl₄ [hafnium tetrachloride]", "r²SCAN+rVV10": -2.98, "rev-vdW-DF2": -2.45, "optB88-vdW": -2.51}, {"member": "MoCl₅ [molybdenum pentachloride]", "r²SCAN+rVV10": -4.45, "rev-vdW-DF2": -3.72, "optB88-vdW": -3.83}, {"member": "MoO₂Cl₂ [dichlorodioxomolybdenum]", "r²SCAN+rVV10": -2.86, "rev-vdW-DF2": -2.29, "optB88-vdW": -2.33}, {"member": "Ru(EtCp)₂ [bis(ethylcyclopentadienyl)ruthenium]", "r²SCAN+rVV10": -1.38, "rev-vdW-DF2": -1.12, "optB88-vdW": -1.38}]}, {"quantity": "the energy of the fastest reaction's top on the full layer, from the reactants, in eV", "methods_and_checks": ["Plane-wave PAW DFT on slabs in the DFT code. Learned potentials proposed the structures, r²SCAN+rVV10 converged them, and any other method is a single point on those. Energies have no zero-point terms. Each member has the fastest of its searched reactions, by transition-state theory at 250 °C and 10 Pa, so the sort can change along the series. A product can fall back until its by-product leaves, or until a further step uses it up, which is assumed to take a second. An H atom that splits off an arriving molecule on a metal is assumed not to return. The layer is one packing in a small periodic cell, on an ideal slab, and a missing molecule repeats in every cell. A real layer has a range of gaps, and boundaries and dirt, and can spread aside to make room. A co-reactant can also change it, as by hydrolysing a silane's remaining ligands. So these numbers don't say whether a real film grows. No barrier in a layer has been checked against a measurement. Forty cases on layers were searched again, from another seed and with twice the effort. In r²SCAN+rVV10, 76 bound states moved by 0.06 eV on average (5% of the binding), and three were lower by 0.2 to 0.9 eV. 126 reactions' tops moved by 0.15 eV (13% of their mean distance from the gas's level): 12 were lower by 0.2 to 1.3 eV, and 14 higher by 0.2 to 1.0. So the fastest rate at 250 °C moved over a hundredfold on 17 of 75 faces. Both searches share their potentials and their rules for sites, and can miss the same path. These are calculated steps on ideal slabs, and no forecast of whether or where a film grows, even where the methods agree. A rule that we built on such steps called 22 of 50 published cases of selective deposition rightly (44%), where always saying “no selectivity” gets 25."], "members": [{"member": "HfCl₄ [hafnium tetrachloride]", "note": "HfCl₄ → HfCl₃* + Cl*.", "r²SCAN+rVV10": -2.44, "rev-vdW-DF2": -2.02, "optB88-vdW": -2.17}, {"member": "MoCl₅ [molybdenum pentachloride]", "note": "MoCl₅ → its products* (Mo–Cl parted). It's taken to have no barrier, which DFT didn't test."}, {"member": "MoO₂Cl₂ [dichlorodioxomolybdenum]", "note": "MoO₂Cl₂ → its products* (Mo–Cl parted). It's taken to have no barrier, which DFT didn't test."}, {"member": "Ru(EtCp)₂ [bis(ethylcyclopentadienyl)ruthenium]", "note": "Ru(EtCp)₂ → Ru(EtCp)* + EtCp*. Its top is a constrained structure, and no saddle.", "r²SCAN+rVV10": -0.61, "rev-vdW-DF2": -0.29, "optB88-vdW": -0.55}]}, {"quantity": "the whole precursor's adsorption energy on the layer with one molecule missing, in eV", "methods_and_checks": ["Plane-wave PAW DFT on slabs in the DFT code. Learned potentials proposed the structures, r²SCAN+rVV10 converged them, and any other method is a single point on those. Energies have no zero-point terms. Each member has the fastest of its searched reactions, by transition-state theory at 250 °C and 10 Pa, so the sort can change along the series. A product can fall back until its by-product leaves, or until a further step uses it up, which is assumed to take a second. An H atom that splits off an arriving molecule on a metal is assumed not to return. The layer is one packing in a small periodic cell, on an ideal slab, and a missing molecule repeats in every cell. A real layer has a range of gaps, and boundaries and dirt, and can spread aside to make room. A co-reactant can also change it, as by hydrolysing a silane's remaining ligands. So these numbers don't say whether a real film grows. No barrier in a layer has been checked against a measurement. Forty cases on layers were searched again, from another seed and with twice the effort. In r²SCAN+rVV10, 76 bound states moved by 0.06 eV on average (5% of the binding), and three were lower by 0.2 to 0.9 eV. 126 reactions' tops moved by 0.15 eV (13% of their mean distance from the gas's level): 12 were lower by 0.2 to 1.3 eV, and 14 higher by 0.2 to 1.0. So the fastest rate at 250 °C moved over a hundredfold on 17 of 75 faces. Both searches share their potentials and their rules for sites, and can miss the same path. These are calculated steps on ideal slabs, and no forecast of whether or where a film grows, even where the methods agree. A rule that we built on such steps called 22 of 50 published cases of selective deposition rightly (44%), where always saying “no selectivity” gets 25."], "members": [{"member": "HfCl₄ [hafnium tetrachloride]", "note": "The full layer's own pose binds less well without the missing molecule.", "r²SCAN+rVV10": -2.47, "rev-vdW-DF2": -1.98, "optB88-vdW": -2.03}, {"member": "MoCl₅ [molybdenum pentachloride]", "r²SCAN+rVV10": -4.37, "rev-vdW-DF2": -3.68, "optB88-vdW": -3.61}, {"member": "MoO₂Cl₂ [dichlorodioxomolybdenum]", "note": "The full layer's own pose binds less well without the missing molecule.", "r²SCAN+rVV10": -2.65, "rev-vdW-DF2": -2.09, "optB88-vdW": -2.09}, {"member": "Ru(EtCp)₂ [bis(ethylcyclopentadienyl)ruthenium]", "r²SCAN+rVV10": -1.35, "rev-vdW-DF2": -1.08, "optB88-vdW": -1.31}]}, {"quantity": "the energy of the fastest reaction's top on the layer with one molecule missing, from the reactants, in eV", "methods_and_checks": ["Plane-wave PAW DFT on slabs in the DFT code. Learned potentials proposed the structures, r²SCAN+rVV10 converged them, and any other method is a single point on those. Energies have no zero-point terms. Each member has the fastest of its searched reactions, by transition-state theory at 250 °C and 10 Pa, so the sort can change along the series. A product can fall back until its by-product leaves, or until a further step uses it up, which is assumed to take a second. An H atom that splits off an arriving molecule on a metal is assumed not to return. The layer is one packing in a small periodic cell, on an ideal slab, and a missing molecule repeats in every cell. A real layer has a range of gaps, and boundaries and dirt, and can spread aside to make room. A co-reactant can also change it, as by hydrolysing a silane's remaining ligands. So these numbers don't say whether a real film grows. No barrier in a layer has been checked against a measurement. Forty cases on layers were searched again, from another seed and with twice the effort. In r²SCAN+rVV10, 76 bound states moved by 0.06 eV on average (5% of the binding), and three were lower by 0.2 to 0.9 eV. 126 reactions' tops moved by 0.15 eV (13% of their mean distance from the gas's level): 12 were lower by 0.2 to 1.3 eV, and 14 higher by 0.2 to 1.0. So the fastest rate at 250 °C moved over a hundredfold on 17 of 75 faces. Both searches share their potentials and their rules for sites, and can miss the same path. These are calculated steps on ideal slabs, and no forecast of whether or where a film grows, even where the methods agree. A rule that we built on such steps called 22 of 50 published cases of selective deposition rightly (44%), where always saying “no selectivity” gets 25."], "members": [{"member": "HfCl₄ [hafnium tetrachloride]", "note": "HfCl₄ → HfCl₃* + Cl*.", "r²SCAN+rVV10": -1.97, "rev-vdW-DF2": -1.49, "optB88-vdW": -1.52}, {"member": "MoCl₅ [molybdenum pentachloride]", "note": "MoCl₅ → MoCl₄* + Cl*.", "r²SCAN+rVV10": -4.06, "rev-vdW-DF2": -3.35, "optB88-vdW": -3.28}, {"member": "MoO₂Cl₂ [dichlorodioxomolybdenum]", "note": "MoO₂Cl₂ → MoO₂Cl* + Cl*.", "r²SCAN+rVV10": -2.1, "rev-vdW-DF2": -1.61, "optB88-vdW": -1.62}, {"member": "Ru(EtCp)₂ [bis(ethylcyclopentadienyl)ruthenium]", "note": "Ru(EtCp)₂ → Ru(EtCp)* + EtCp*. Its top is a constrained structure, and no saddle.", "r²SCAN+rVV10": -2.2, "rev-vdW-DF2": -1.68, "optB88-vdW": -1.68}]}]}